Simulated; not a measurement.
{"formula": "VNi14In", "space_group": "P4/mmm", "property": "magnetocrystalline anisotropy and orbital moments", "method": {"name": "r²SCAN with spin–orbit coupling, in the projected form, by second variation, summed by tetrahedra, without the spins' canting", "program": "dft", "known_error": "On 20 ferromagnetic metals in our tests, given their measured structures and orders, it had the measured easy direction for 16 and the anisotropy constant within a factor of two for 10, but another order can reverse its sign. r²SCAN has no unique form for spins that can tilt. On 60 random magnets with small cells, in the DFT code but with smearing, older PAW data and coarser k-meshes, the spin–orbit part in its multicollinear form, which we trust less, differed from the projected form's by a median of 21%, and had the other sign for 6."}, "notes": ["The anisotropy field is 2K/M, the magnetic hardness is √(K/μ₀M²), and the bound on the energy product is for a coercivity as large as that field.", "The anisotropy is for 0 K, and includes the dipolar energy. We haven't tested the orbital moments against measurements.", "The remaining notes are on the crystal's structure and ground state.", "r²SCAN can give a metal moments that are too large, or that the real one lacks, and can choose the wrong order."], "structure": {"cell": {"a": 5.033, "c": 7.052}, "sites": [["V", "1a", 0, 0, 0], ["Ni", "1b", 0, 0, 0.5], ["Ni", "1d", 0.5, 0.5, 0.5], ["Ni", "2e", 0, 0.5, 0.5], ["Ni", "2f", 0, 0.5, 0], ["Ni", "8r", 0.2435, 0.2435, 0.2597], ["In", "1c", 0.5, 0.5, 0]], "relaxed_in": "r²SCAN", "starting_structure": "a guess, made by putting other elements into a known structure and scaling its cell"}, "values": {"anisotropy_constant_MJ_per_m3": 0.64, "anisotropy_energy_meV_per_magnetic_atom": 0.055, "easy_axis": "c", "direction_is_clear_of_the_k_point_error": true, "anisotropy_field_T": 3.7, "magnetic_hardness_parameter": 2.08, "bound_on_the_energy_product_kJ_per_m3": 37, "spin_magnetisation_T": 0.43, "orbital_moments_μB": {"spins along c": {"V": -0.019, "Ni1": 0.077, "Ni2": 0.082, "Ni3": 0.046, "Ni4": 0.014, "Ni5": 0.038}, "spins along a": {"V": -0.008, "Ni1": 0.072, "Ni2": 0.083, "Ni3": 0.052, "Ni4": 0.016, "Ni5": 0.034}}}, "ground_state": {"method": "r²SCAN", "program": "dft", "energy_above_hull_meV_per_atom": 59, "magnetic_order": "ferrimagnetic"}, "notes_on_the_results": {"notes": ["In the calculated order, spins are parallel out to 2.49 Å, and opposed in all of the Ni5–V pairs at 2.52 Å and in none of the Ni5–Ni5 pairs at 2.58 Å. That leaves out the Ni atoms with smaller moments. An element's sites are numbered as they come in the structure. The real crystal's pattern can be another.", "Spin–orbit coupling is added to the collinear state by second variation. In r²SCAN the spin moments within atomic spheres are V −0.94, Ni1 0.99, Ni2 0.83, Ni3 0.80, Ni4 0.25, Ni5 0.57 μB. The magnetic atoms are taken to be those of V, Ni1, Ni2, Ni3 and Ni5.", "The easy axis is c. Spins at right angles to it, along a, cost 0.055 meV per magnetic atom more, so K = 0.64 MJ/m³, to within about 0.13 from the k-points and how they are summed.", "In meV per magnetic atom, the energy along a less that along c is made of +0.0355 from spin–orbit coupling in second variation with smearing, +0.0230 from removing the smearing and −0.0034 from the dipolar fields between the atoms (without a sample's shape). Half the change in each element's spin–orbit energy is V +0.0016, Ni +0.0304, In +0.0031. That splits what two elements cause together equally between them, and would add up to the first part if second order were exact. The shares leave out what removing the smearing adds, so they are at best a rough guide to which element causes the anisotropy.", "Orbital moments are means over a site's atoms, projected on orthogonalised (Löwdin) atomic orbitals, in second variation, and positive where parallel to the atom's spin.", "The dipolar part is summed over the spin density of the run without spin–orbit coupling. It leaves out each atom's field on itself, taking an atom to be all the points that lie nearest to it.", "In its projected form, r²SCAN sees the spin density only along the direction that is being tested, so a tilt of the spins away from that direction has no exchange field. Symmetry lets the spins cant when they lie along some of these directions. The projected form leaves out the energy of that canting, which can exceed the whole anisotropy, and reverse its sign.", "The finest k-mesh has 5,832 points. The directions' energies are summed on it by tetrahedra, which have no smearing but converge more slowly with the k-mesh. The density, the spin and orbital moments and the elements' shares have a Gaussian smearing of 0.1 eV. The PAW data and the cutoff, of 528 eV, are the defaults of the DFT code."]}, "run_times": {"this_property": ["r²SCAN single point (16 atoms, 216 k-points, spin-polarised): 38 s on 8 vCPUs (Intel Xeon).", "NumPy and SciPy, dipolar sum over the spin density: 8 s on 8 vCPUs (Intel Xeon).", "r²SCAN single point with force-theorem magnetic anisotropy, continued from the converged state, 2 runs (16 atoms, 216 k-points, spin-polarised): 7.5 min (1,728-point k-mesh for the non-self-consistent bands) and 16 min (5,832-point k-mesh for the non-self-consistent bands) on 8 vCPUs (Intel Xeon).", "Together these used 3.3 vCPU-hours."]}}